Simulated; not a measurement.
{"series": "The 180° wall on (010), with the tetragonal pattern kept and the polar layers in register, moving so that each oxygen stays within its own tetrahedron of cations, with a vacancy of O, neutral, at (0.25, 0.25, 0.25) of the non-polar parent's cell, in a supercell of 216 sites", "what_changes": "the crystal", "about": "These values are gathered from the members' own records, and the series may have further members that aren't given here. A pair of members is compared in the methods that have both. The methods disagree on it if two put it in opposite orders, each by more than any stated margin, and it's otherwise too close to tell if one is within that margin. Signs are counted likewise. A percentage is null where the mean size is within the margin. Agreement between methods doesn't show that they're right.", "quantities": [{"quantity": "the defect's binding energy to the wall, in eV", "methods_and_checks": ["Plane-wave PAW DFT at 0 K in the DFT code. The structures are r²SCAN+rVV10's, and the other methods are single points on those, scaled to their own lattices. No measured binding energy was found. In cells of 1.5 to 2.25 times the area, those of 54 cases in wurtzites changed on average by 7% of their mean size (one more took another form), three in PbTiO₃ by 27% and nine in HfO₂ by 23%."], "members": [{"member": "HfO₂", "r²SCAN+rVV10": -0.002, "r²SCAN": -0.002, "PBEsol": -0.002, "LDA": -0.002, "HSE06": -0.002}, {"member": "Hf₀.₅Zr₀.₅O₂ (ordered, in planes that alternate along c)", "r²SCAN+rVV10": -0.002, "r²SCAN": -0.002, "PBEsol": -0.003, "LDA": -0.003, "HSE06": -0.002}], "agreement": {"margin": 0.02, "all methods": {"on_each_member's_sign": {"agree": 0, "disagree": 0, "too_close_to_tell": 2}, "on_each_pair's_order": {"agree": 0, "disagree": 0, "too_close_to_tell": 1}}, "r²SCAN against r²SCAN+rVV10": {"on_each_member's_sign": {"agree": 0, "disagree": 0, "too_close_to_tell": 2}, "on_each_pair's_order": {"agree": 0, "disagree": 0, "too_close_to_tell": 1}, "mean_difference": 0.0, "mean_absolute_difference_as_percent_of_the_mean_size": null, "mean_absolute_difference_in_changes_between_members_as_percent_of_their_mean_size": null}, "PBEsol against r²SCAN+rVV10": {"on_each_member's_sign": {"agree": 0, "disagree": 0, "too_close_to_tell": 2}, "on_each_pair's_order": {"agree": 0, "disagree": 0, "too_close_to_tell": 1}, "mean_difference": -0.0005, "mean_absolute_difference_as_percent_of_the_mean_size": null, "mean_absolute_difference_in_changes_between_members_as_percent_of_their_mean_size": null}, "LDA against r²SCAN+rVV10": {"on_each_member's_sign": {"agree": 0, "disagree": 0, "too_close_to_tell": 2}, "on_each_pair's_order": {"agree": 0, "disagree": 0, "too_close_to_tell": 1}, "mean_difference": -0.0005, "mean_absolute_difference_as_percent_of_the_mean_size": null, "mean_absolute_difference_in_changes_between_members_as_percent_of_their_mean_size": null}, "HSE06 against r²SCAN+rVV10": {"on_each_member's_sign": {"agree": 0, "disagree": 0, "too_close_to_tell": 2}, "on_each_pair's_order": {"agree": 0, "disagree": 0, "too_close_to_tell": 1}, "mean_difference": 0.0, "mean_absolute_difference_as_percent_of_the_mean_size": null, "mean_absolute_difference_in_changes_between_members_as_percent_of_their_mean_size": null}}}, {"quantity": "the barrier of the step through the defect, as the mean of its two directions, less the clean wall's, in eV", "methods_and_checks": ["Plane-wave PAW DFT at 0 K in the DFT code. The structures are r²SCAN+rVV10's, and the other methods are single points on those, scaled to their own lattices. These barriers are for a periodic cell, and none has been checked against a measurement. In AlN eight defects' effects on one changed by 100% of their mean size, on average, in a cell of twice the area."], "members": [{"member": "HfO₂", "note": "The LDA's value may leave out a well halfway through the step.", "r²SCAN+rVV10": 0.004, "r²SCAN": 0.0, "PBEsol": 0.018, "LDA": 0.022, "HSE06": 0.005}, {"member": "Hf₀.₅Zr₀.₅O₂ (ordered, in planes that alternate along c)", "note": "The LDA's value may leave out a well halfway through the step.", "r²SCAN+rVV10": 0.003, "r²SCAN": -0.001, "PBEsol": 0.013, "LDA": 0.016, "HSE06": 0.003}], "agreement": {"margin": 0.02, "all methods": {"on_each_member's_sign": {"agree": 0, "disagree": 0, "too_close_to_tell": 2}, "on_each_pair's_order": {"agree": 0, "disagree": 0, "too_close_to_tell": 1}}, "r²SCAN against r²SCAN+rVV10": {"on_each_member's_sign": {"agree": 0, "disagree": 0, "too_close_to_tell": 2}, "on_each_pair's_order": {"agree": 0, "disagree": 0, "too_close_to_tell": 1}, "mean_difference": -0.004, "mean_absolute_difference_as_percent_of_the_mean_size": null, "mean_absolute_difference_in_changes_between_members_as_percent_of_their_mean_size": null}, "PBEsol against r²SCAN+rVV10": {"on_each_member's_sign": {"agree": 0, "disagree": 0, "too_close_to_tell": 2}, "on_each_pair's_order": {"agree": 0, "disagree": 0, "too_close_to_tell": 1}, "mean_difference": 0.012, "mean_absolute_difference_as_percent_of_the_mean_size": null, "mean_absolute_difference_in_changes_between_members_as_percent_of_their_mean_size": null}, "LDA against r²SCAN+rVV10": {"on_each_member's_sign": {"agree": 0, "disagree": 0, "too_close_to_tell": 2}, "on_each_pair's_order": {"agree": 0, "disagree": 0, "too_close_to_tell": 1}, "mean_difference": 0.0155, "mean_absolute_difference_as_percent_of_the_mean_size": null, "mean_absolute_difference_in_changes_between_members_as_percent_of_their_mean_size": null}, "HSE06 against r²SCAN+rVV10": {"on_each_member's_sign": {"agree": 0, "disagree": 0, "too_close_to_tell": 2}, "on_each_pair's_order": {"agree": 0, "disagree": 0, "too_close_to_tell": 1}, "mean_difference": 0.0005, "mean_absolute_difference_as_percent_of_the_mean_size": null, "mean_absolute_difference_in_changes_between_members_as_percent_of_their_mean_size": null}}}, {"quantity": "the highest climb to pass the defect, in the harder direction, less the clean wall's barrier, in eV", "methods_and_checks": ["Plane-wave PAW DFT at 0 K in the DFT code. The structures are r²SCAN+rVV10's, and the other methods are single points on those, scaled to their own lattices. These barriers are for a periodic cell, and none has been checked against a measurement. In AlN eight defects' effects on one changed by 100% of their mean size, on average, in a cell of twice the area."], "members": [{"member": "HfO₂", "note": "The LDA's value may leave out a well halfway through the step.", "r²SCAN+rVV10": 0.056, "r²SCAN": 0.048, "PBEsol": 0.072, "LDA": 0.077, "HSE06": 0.054}, {"member": "Hf₀.₅Zr₀.₅O₂ (ordered, in planes that alternate along c)", "note": "The LDA's value may leave out a well halfway through the step.", "r²SCAN+rVV10": 0.093, "r²SCAN": 0.086, "PBEsol": 0.107, "LDA": 0.109, "HSE06": 0.09}], "agreement": {"margin": 0.02, "all methods": {"on_each_member's_sign": {"agree": 2, "disagree": 0}, "on_each_pair's_order": {"agree": 1, "disagree": 0}}, "r²SCAN against r²SCAN+rVV10": {"on_each_member's_sign": {"agree": 2, "disagree": 0}, "on_each_pair's_order": {"agree": 1, "disagree": 0}, "mean_difference": -0.0075, "mean_absolute_difference_as_percent_of_the_mean_size": 10.1, "mean_absolute_difference_in_changes_between_members_as_percent_of_their_mean_size": 2.7}, "PBEsol against r²SCAN+rVV10": {"on_each_member's_sign": {"agree": 2, "disagree": 0}, "on_each_pair's_order": {"agree": 1, "disagree": 0}, "mean_difference": 0.015, "mean_absolute_difference_as_percent_of_the_mean_size": 20.1, "mean_absolute_difference_in_changes_between_members_as_percent_of_their_mean_size": 5.4}, "LDA against r²SCAN+rVV10": {"on_each_member's_sign": {"agree": 2, "disagree": 0}, "on_each_pair's_order": {"agree": 1, "disagree": 0}, "mean_difference": 0.0185, "mean_absolute_difference_as_percent_of_the_mean_size": 24.8, "mean_absolute_difference_in_changes_between_members_as_percent_of_their_mean_size": 13.5}, "HSE06 against r²SCAN+rVV10": {"on_each_member's_sign": {"agree": 2, "disagree": 0}, "on_each_pair's_order": {"agree": 1, "disagree": 0}, "mean_difference": -0.0025, "mean_absolute_difference_as_percent_of_the_mean_size": 3.4, "mean_absolute_difference_in_changes_between_members_as_percent_of_their_mean_size": 2.7}}}]}